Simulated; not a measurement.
{"reaction": "Pt(CH3)3Cp + HBr → Pt(CH3)2CpBr + CH4", "what": "Protolysis in the gas: the Br of HBr takes the place of CH3 on Pt, and that leaves with its H.", "abbreviations": {"Cp": "cyclopentadienyl, C5H5"}, "about": "One reaction of two uncharged molecules in the gas. The first is a precursor for atomic layer or chemical vapour deposition, a fragment of one or the product of its earlier exchanges, and the other a co-reactant, etchant, by-product or radical that it may meet. Such reactions run where doses overlap, and are only analogues of those on a surface. The reaction was listed by rule, so the same pair may react faster in another way, and its molecules may never have been made. Each is taken as a monomer, though some, such as BH3 and many of Al's, dimerise. Formulas show which atoms are joined, and no multiple bonds.", "method": {"program": "PySCF 2.15.1, in Gaussian basis sets with density fitting. Elements beyond Kr have scalar-relativistic core potentials, and lighter ones no relativity.", "search": "The learned potential OrbMol-v2 searched each molecule's shapes, conformers and spins. It sought the path from random guesses with the bonds half made, and by drawing the free molecules together, and followed each saddle down on both sides. Isomers of one complex are taken to interconvert freely.", "structures": "The lowest few forms of each molecule and the lowest path's saddles were relaxed in ωB97X-D3(BJ), in def2-TZVP with def2-SVP on C and H. So were that path's intermediates, and the reactants' complex and the deepest one where the potential binds them by over 34 kJ/mol, in one whole spin. That functional also gave the harmonic vibrations (by finite differences), the dipoles, the Mayer bond orders and the Hirshfeld charges, whose free atoms are spherical, spin-restricted Hartree–Fock ones.", "energies": "Single points on those structures in def2-TZVPD, with no counterpoise correction. ωB97M-V is the main method, and each molecule has the spin that is lowest in it. Open shells are unrestricted, and so is a singlet saddle, pair's complex or molecule with a partly filled d shell, where ωB97X-D3(BJ) finds that lower. Those states were tested for stability only in that functional, from which the others start. The d⁰ molecules of Cr, Ru and Os were tested too, unless a doubt says otherwise, but are taken as open shells only where all four functionals prefer that by 8 kJ/mol or more, since exact exchange favours it. Other singlet molecules are restricted and untested. r²SCAN has no exact exchange, and usually puts barriers too low. Spin–orbit coupling is left out, but for the levels of free O, OH and halogen atoms, which are from separate first-order PBE0 runs in our DFT code.", "thermal_terms": "Ideal gases at 1 bar, of rigid rotors with unscaled harmonic vibrations, each in one conformer. The entropy of modes under about 100 cm⁻¹ is damped by Grimme's formula. All the methods share these terms.", "rates": "Transition-state theory from the free reactants over each saddle, with Eckart's tunnelling. That is in series with their meeting, as hard spheres 5 Å across, and with the products' parting, by detailed balance with such a meeting (or for a single product, with its falling apart at kT/h). They're forward rates, in the limit of high pressure, with any complex in a steady state. An error of 10 kJ/mol changes one eightfold at 300 °C. The shared entropies' error can be tenfold too, and isn't in the spread."}, "known_errors": ["Against measurements on small molecules, ωB97M-V missed three of our five marks. Its reaction enthalpies are off by 7 kJ/mol on average (8%) in 27 cases with no transition metal, which passed, and by 20 (24%) in 14 with one, which missed. Its 16 rates of abstraction are off threefold on average, which passed. Its 12 other rates are off twentyfold, and their changes between like cases by 106%, which missed. The worst are its only two of transition metals: Ti(NMe2)4 with NH3 is ten million times too slow, for no known reason, and Fe(CO)4 with H2, which changes spin, 20,000 times too fast. Its 20 activation energies are off by 7 kJ/mol (42%), which missed. In that order CCSD(T), which lacks that Ti case, is off by 6%, 16%, elevenfold, eightfold and 21%. Four more cases have no calculated rate. Nearly all the rates are of silanes and germanes, and none is of Mo, W, Ru, Rh or Ir, nor of an exchange between centres, a silylation, an addition to an oxo or a transfer of O.", "In 47 random cases with a rate, most of them small, a separate search from other random starts gave one over ten times higher in 1 (2%), by 300,000 times, and over ten times lower in 2.", "DFT refines only the potential's lowest saddle for a stage, unless that fails. "], "molecules": {"Pt(CH3)3Cp": {"spin": "singlet", "reacting_bonds": ["Pt–C 2.05 Å, order 0.94"], "charges_e": ["Pt +0.49"], "dipole_D": 1.34, "symmetry_number": 1}, "HBr": {"spin": "singlet", "reacting_bonds": ["H–Br 1.42 Å, order 0.99"], "dipole_D": 0.95, "symmetry_number": 1}, "Pt(CH3)2CpBr": {"spin": "singlet", "reacting_bonds": ["Pt–Br 2.43 Å, order 0.77"], "charges_e": ["Pt +0.48"], "dipole_D": 5.18, "symmetry_number": 1}, "CH4": {"spin": "singlet", "reacting_bonds": ["H–C 1.10 Å, order 1.00"], "dipole_D": 0.0, "symmetry_number": 12}}, "reaction_enthalpy_at_298_K_kJ_mol": {"ωB97M-V": -94.7, "PBE0-D3(BJ)": -97.3, "r²SCAN-D4": -97.9, "range": "3.2 kJ/mol, 3% of their mean size", "signs": "agree"}, "of_which_zero_point_kJ_mol": 8.6, "reaction_entropy_at_298_K_J_mol_K": -20.5, "ωB97M-V_reaction_free_energy_at_1_bar_kJ_mol": {"100 °C": -87.2, "200 °C": -85.3, "300 °C": -83.3, "400 °C": -81.2}, "paths": [{"whole_spin": "singlet", "tries": 192, "path": "The lowest found. A lower one may exist.", "stages": [{"imaginary_mode_cm-1": "738i", "enthalpy_over_the_free_reactants_at_298_K_kJ_mol": {"ωB97M-V": 97.9, "PW6B95-D3(BJ)": 93.5, "PBE0-D3(BJ)": 84.3, "r²SCAN-D4": 81.5, "range": "16.4 kJ/mol, 18% of their mean size", "signs": "agree"}, "of_which_zero_point_kJ_mol": 3.8, "entropy_at_298_K_J_mol_K": -162.3, "parting": ["Pt–C 2.25 Å, order 0.57", "H–Br 1.99 Å, order 0.40"], "forming": ["Pt–Br 3.47 Å, order 0.12", "H–C 1.32 Å, order 0.46"], "other_bonds_between_the_two": ["Pt–H 1.90 Å, order 0.16"], "charge_on_the_first_reactants_atoms_e": 0.46, "structure_Å": "Pt 0.00 0.00 0.00; C 1.09 0.58 1.89; H 2.13 0.82 1.65; H 1.04 0.11 2.88; H 0.48 1.49 1.96; C 0.73 1.81 -0.67; H 1.79 1.92 -0.43; H 0.60 1.87 -1.76; H 0.16 2.61 -0.18; C 1.72 -0.71 -0.88; H 1.73 -1.79 -0.72; H 2.60 -0.27 -0.40; H 1.72 -0.46 -1.96; C -1.77 -1.41 0.60; H -1.69 -2.06 1.47; C -2.27 -0.04 0.61; H -2.69 0.48 1.47; C -2.13 0.48 -0.69; H -2.40 1.49 -1.01; C -1.46 -0.52 -1.50; H -1.25 -0.44 -2.56; C -1.34 -1.72 -0.69; H -0.88 -2.66 -1.00; Br 1.16 -2.59 1.99; H 0.90 -0.68 1.53"}, {"imaginary_mode_cm-1": "48i", "enthalpy_over_the_free_reactants_at_298_K_kJ_mol": {"ωB97M-V": 94.3, "PW6B95-D3(BJ)": 90.2, "PBE0-D3(BJ)": 92.7, "r²SCAN-D4": 89.3, "range": "5.0 kJ/mol, 5% of their mean size", "signs": "agree"}, "of_which_zero_point_kJ_mol": 13.3, "entropy_at_298_K_J_mol_K": -154.6, "parting": ["Pt–C 2.53 Å, order 0.35", "H–Br 2.47 Å, order 0.13"], "forming": ["Pt–Br 3.44 Å, order 0.23", "H–C 1.15 Å, order 0.74"], "other_bonds_between_the_two": ["Pt–H 1.92 Å, order 0.19"], "charge_on_the_first_reactants_atoms_e": 0.62, "structure_Å": "Pt 0.00 0.00 0.00; C 1.17 0.74 2.11; H 2.07 1.24 1.75; H 1.33 0.30 3.11; H 0.32 1.44 2.17; C 0.71 1.80 -0.68; H 1.79 1.89 -0.53; H 0.49 1.91 -1.75; H 0.20 2.60 -0.12; C 1.71 -0.72 -0.87; H 1.70 -1.80 -0.69; H 2.59 -0.28 -0.37; H 1.73 -0.47 -1.94; C -1.84 -1.47 0.55; H -1.77 -2.17 1.38; C -2.30 -0.08 0.63; H -2.71 0.39 1.53; C -2.13 0.52 -0.61; H -2.37 1.55 -0.88; C -1.41 -0.44 -1.46; H -1.20 -0.30 -2.52; C -1.39 -1.71 -0.74; H -0.93 -2.64 -1.09; Br 0.91 -2.72 1.89; H 1.03 -0.27 1.60"}], "lowest_complexes_found": [{"what": "an intermediate that of the reacting bonds has only the old Pt–C and the new H–C", "enthalpy_over_the_free_reactants_at_298_K_kJ_mol": {"ωB97M-V": 96.9, "PW6B95-D3(BJ)": 93.6, "PBE0-D3(BJ)": 94.9, "r²SCAN-D4": 92.8, "range": "4.1 kJ/mol, 4% of their mean size", "signs": "agree"}, "entropy_at_298_K_J_mol_K": -139.9, "parting": ["Pt–C 2.49 Å, order 0.37", "H–Br 2.47 Å, order 0.15"], "forming": ["Pt–Br 3.51 Å, order 0.20", "H–C 1.15 Å, order 0.72"], "other_bonds_between_the_two": ["Pt–H 1.90 Å, order 0.19"], "charge_on_the_first_reactants_atoms_e": 0.62}]}], "rates": {"°C": [100, 200, 300, 400], "log10_rate_constant_cm3_per_molecule_and_s": {"ωB97M-V": [-28.5, -25.5, -23.4, -22.0], "PBE0-D3(BJ)": [-27.5, -24.6, -22.7, -21.3], "r²SCAN-D4": [-27.0, -24.2, -22.4, -21.1], "range": [1.5, 1.3, 1.0, 0.9]}, "ωB97M-V_log10_chance_per_collision": [-18.9, -16.0, -14.0, -12.6], "ωB97M-V_limited_at_300_°C_by": "a saddle", "ωB97M-V_tunnelling_factor_at_the_highest_saddle": [1.4, 1.2, 1.2, 1.1]}, "doubts": ["Some of these results are doubtful; see the notes after them."], "notes_on_the_results": {"doubts": ["Pt(CH3)2CpBr didn't converge in PW6B95-D3(BJ)."]}, "run_times": ["search over shapes, conformers and spins, with the learned potential OrbMol-v2, 4 runs (2 to 23 atoms): 9 to 211 s each on 4 vCPUs (AMD EPYC, Intel Xeon).", "ωB97X-D3(BJ) relaxations and vibrations, and single points in four functionals, in PySCF, 2 runs (20 to 23 atoms): 1,538 to 4,246 s each on 8 vCPUs (AMD EPYC).", "ωB97X-D3(BJ) relaxations and vibrations, and single points in four functionals, in PySCF, 2 runs (2 to 5 atoms): 10 to 15 s each on 4 vCPUs (AMD EPYC).", "search for a reaction's path, with the learned potential OrbMol-v2, 2 runs (25 atoms): 1,340 to 1,998 s each on 16 vCPUs (AMD EPYC).", "ωB97X-D3(BJ) saddle search and vibrations, and single points in four functionals, in PySCF, 2 runs (25 atoms): 2,659 to 3,911 s each on 8 vCPUs (AMD EPYC, Intel Xeon).", "ωB97X-D3(BJ) relaxation of a complex, its vibrations, and single points in four functionals, in PySCF (25 atoms): 3,900 s on 8 vCPUs (Intel Xeon)."]}